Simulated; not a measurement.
{"material": "amorphous As₃₅Si₉Te₄₃.₇S₁₂.₃", "family": "chalcogenide glasses", "design": {"Ge": 0, "As": 35, "Sb": 0, "Si": 9, "Ga": 0, "chalcogens": {"Te": 78, "S": 22}}, "nominal_atomic_percent": {"As": 35, "Si": 9, "Te": 43.68, "S": 12.32}, "method": "One small cell of this glass, which a learned potential quenched from the melt. r²SCAN-D3 in the DFT code relaxed the atoms without spin, in a cell whose volume the potential had set, and HSE06 was run on the result. A gap lies between a cell's highest filled and lowest empty levels at Γ. The gap without tail states leaves about four orbitals per hundred atoms out of each band. The formation energy is from the elements' crystals, with no correction. The quench is many orders of magnitude faster than any real melt's, and the glass has no hydrogen or pores, so a deposited film may be denser or lighter. This composition may crystallise or unmix when it is really melted. In tests r²SCAN-D3 lowered the potential's resting cells by 20 to 75 meV/atom, so the potential's structures are approximate.", "check_against_measurements": "None of these values has been checked against measurements.", "atoms_in_the_cell": {"As": 28, "S": 10, "Si": 7, "Te": 35}, "shows_crystalline_order": false, "formation_energy_ev_per_atom": -0.018, "r2scan_gap_ev": 0.915, "r2scan_gap_without_tail_states_ev": 1.303, "hse06_gap_ev": 1.302, "hse06_gap_without_tail_states_ev": 1.706, "relaxation": {"converged": true, "steps": 16, "energy_change_ev": -3.129, "largest_force_left_ev_per_angstrom": 0.034}, "structure_from_the_learned_potential": {"cubic_cell_side_angstrom": 13.686, "positions_angstrom": {"As": [[6.953, 2.784, 3.71], [13.416, 8.725, 3.148], [13.654, 12.314, 10.891], [12.939, 4.151, 13.527], [1.19, 10.712, 3.563], [13.565, 9.881, 10.252], [9.261, 10.121, 8.706], [11.036, 6.576, 1.649], [5.913, 1.761, 1.633], [4.285, 8.536, 2.37], [1.729, 11.867, 12.582], [2.93, 10.554, 1.777], [2.649, 10.013, 5.458], [12.101, 3.549, 10.097], [3.586, 12.123, 10.921], [12.619, 10.867, 7.387], [4.523, 0.268, 12.426], [7.003, 9.738, 9.747], [6.001, 1.341, 5.518], [9.217, 4.932, 2.044], [2.474, 0.154, 1.88], [12.271, 8.619, 6.342], [3.767, 6.252, 7.126], [3.611, 2.251, 2.461], [12.897, 5.012, 2.179], [3.924, 6.864, 13.253], [5.261, 8.909, 0.071], [2.155, 0.597, 13.148]], "S": [[9.696, 0.173, 7.839], [7.111, 2.516, 7.136], [10.128, 8.799, 5.505], [8.203, 11.616, 5.451], [5.768, 9.758, 3.588], [11.73, 7.529, 8.253], [3.839, 12.425, 4.868], [1.95, 12.999, 7.54], [6.66, 12.793, 8.298], [10.403, 4.484, 8.928]], "Si": [[11.547, 5.558, 7.466], [8.537, 12.07, 7.517], [1.356, 10.957, 7.253], [4.651, 11.568, 3.167], [7.764, 0.948, 8.437], [1.847, 13.238, 9.669], [10.091, 10.814, 4.813]], "Te": [[12.359, 13.66, 0.854], [11.053, 2.748, 4.981], [7.527, 6.804, 2.823], [10.864, 1.43, 11.107], [1.077, 6.158, 10.912], [4.821, 2.089, 10.582], [7.724, 8.099, 0.365], [7.565, 11.103, 11.93], [10.097, 11.346, 10.856], [7.779, 1.911, 10.754], [0.458, 8.438, 12.461], [5.414, 4.742, 0.117], [11.238, 6.069, 12.7], [10.247, 5.386, 5.279], [7.614, 6.386, 7.964], [9.804, 10.824, 2.309], [1.669, 7.506, 6.037], [9.164, 1.367, 3.501], [13.105, 2.109, 8.091], [7.586, 7.316, 10.611], [12.121, 12.255, 5.236], [4.403, 4.914, 4.92], [2.28, 9.655, 9.219], [8.675, 4.665, 13.139], [3.819, 6.487, 10.648], [5.689, 8.021, 6.897], [3.626, 2.485, 5.918], [6.466, 12.856, 1.949], [2.801, 3.653, 0.372], [0.213, 1.121, 2.799], [1.138, 6.808, 1.948], [1.837, 2.075, 9.93], [12.234, 9.985, 1.118], [10.921, 2.348, 0.165], [0.187, 4.619, 6.936]]}}, "structure_relaxed_by_dft": {"cubic_cell_side_angstrom": 13.686, "positions_angstrom": {"As": [[6.828, 3.107, 3.818], [13.469, 8.791, 2.995], [13.595, 11.963, 10.869], [13.46, 3.544, 0.627], [1.265, 10.757, 3.284], [0.231, 9.565, 10.272], [9.425, 10.41, 8.727], [11.397, 6.333, 1.528], [5.943, 2.072, 1.688], [4.61, 8.542, 2.264], [1.648, 11.841, 12.658], [3.141, 10.526, 1.698], [2.663, 10.13, 5.237], [12.064, 3.452, 10.34], [3.581, 12.107, 11.045], [12.743, 10.67, 7.518], [4.246, 0.453, 12.325], [7.046, 9.828, 9.354], [6.091, 1.386, 5.424], [9.28, 5.092, 1.909], [2.58, 0.334, 1.834], [12.234, 8.49, 6.392], [3.449, 5.839, 7.01], [3.498, 2.589, 2.101], [13.232, 5.01, 2.629], [4.346, 6.672, 13.238], [5.389, 8.86, 13.588], [1.878, 0.69, 13.167]], "S": [[9.589, 0.459, 7.806], [6.839, 2.636, 7.19], [10.105, 9.025, 5.645], [8.297, 11.799, 5.409], [6.079, 9.884, 3.378], [11.489, 7.451, 8.283], [3.886, 12.084, 5.043], [1.826, 12.924, 7.58], [6.581, 12.918, 8.105], [10.347, 4.355, 9.078]], "Si": [[11.446, 5.435, 7.594], [8.552, 12.296, 7.499], [1.452, 10.832, 7.21], [4.733, 11.538, 3.159], [7.624, 1.088, 8.428], [1.743, 12.961, 9.737], [10.183, 10.961, 4.787]], "Te": [[11.955, 0.01, 1.957], [11.178, 2.991, 4.661], [8.078, 7.323, 2.516], [10.901, 1.379, 11.486], [1.277, 6.245, 11.193], [4.709, 2.045, 10.284], [7.961, 8.768, 0.141], [7.137, 11.236, 11.572], [9.915, 11.51, 11.078], [7.525, 1.981, 10.771], [1.127, 8.724, 12.615], [5.895, 4.568, 13.652], [12.064, 5.46, 12.821], [10.126, 5.413, 5.402], [7.325, 6.521, 7.709], [9.953, 10.988, 2.257], [1.232, 7.04, 6.214], [8.945, 1.514, 3.758], [12.897, 1.764, 8.425], [7.459, 7.443, 10.342], [12.257, 12.239, 5.444], [3.617, 4.576, 4.689], [2.563, 9.518, 9.035], [8.632, 4.791, 13.073], [4.008, 6.593, 10.668], [5.177, 7.768, 6.566], [3.481, 1.987, 5.522], [6.335, 13.112, 2.043], [2.381, 3.82, 13.573], [0.481, 1.533, 2.906], [1.278, 6.929, 1.912], [1.446, 1.814, 10.065], [12.294, 9.902, 0.898], [10.294, 1.769, 0.559], [0.092, 4.492, 7.118]]}}, "run_times": ["a learned potential's quench at 0.5 K/ps in LAMMPS, 4 melts to a run, 4 runs (399 to 401 atoms): 4,586 to 5,233 s each on 4 vCPUs (AMD EPYC, Intel Xeon).", "a learned potential's quench of 6 small cells in LAMMPS (80 atoms): 198 s on 4 vCPUs (AMD EPYC).", "r²SCAN-D3 relaxation, 6 runs (80 to 81 atoms): 194 to 394 s each on 16 vCPUs (Intel Xeon).", "r²SCAN-D3 single point, 6 runs (80 to 81 atoms): 9 to 21 s each on 16 vCPUs (Intel Xeon).", "HSE06 single point, 6 runs (80 to 81 atoms): 37 to 76 s each on 16 vCPUs (Intel Xeon)."]}